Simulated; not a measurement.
{"material": "Fm-3m GeTe(100) on Pn-3m SiC₂N₄(100)", "family": "junctions of semiconductors and insulators", "design": {"substrate": "SiC2N4", "film": "GeTe Fm-3m", "fit": 1}, "method": "One abrupt interface between two stoichiometric slabs in vacuum, at 0 K, with the film strained to the substrate. Indices are on the axes of each space group's standard setting. Each crystal was relaxed beforehand in r²SCAN+rVV10 in VASP. The learned potential PET-MAD ranked its faces and endings, and with D3 chose the arrangement, and but for magnetic metals and some other magnets set the film's thinning and inner displacements and each slab's far face, which DFT holds as they are. r²SCAN+rVV10 in our DFT code (PAW, 480 eV, dipole correction) relaxed up to 6 Å on each side of the interface, and the same atoms of each slab alone, for up to three pairs of endings. The values are those of the pair with the highest work of separation less the cost of its two cuts, which is the potential's. That pair's bare substrate is then looked up in a table, made once beforehand, of the slabs that this library's calculations relaxed for the same cut of that face. The lowest in the same cell and on the same k-mesh is taken, unless one on another mesh, or in a smaller cell that tiles this one, is clearly lower. Any with more paired anions is passed over. The table's slab is run as it stands, in this cell and on this k-mesh, and here it's 0.82 J/m² lower than the search's own. So the work of separation, the substrate's bare levels and the dipole are that slab's. The bare film is the search's own, and may not be its lowest. The film is then joined to that slab again, as it is wherever under 0.5 J/m² of work is left. On that build the new cell ends 0.22 J/m² below the first, so it's reported, and its positions from the learned potential are that placing's. The single points of both bare slabs are then that build's too, as are the bulk runs that line the slabs up. HSE06's edges are from an earlier build, and keep the places that they have there against the middle of r²SCAN+rVV10's gap. Band edges are those of the unstrained bulk crystals in HSE06, plus any spin–orbit shift, lined up by the atoms' potentials in each slab's middle, and followed to the interface along any field there. The spin–orbit shifts of GeTe are HSE06's own, on that build. They're how far the whole zone's edges move, against the mean potential, when the coupling is turned on.", "check_against_measurements": {"summary": "The valence offsets were compared with published measurements on 103 pairs, whatever face was measured, and the conduction offsets on 40, many of them derived from measured gaps. They were 0.91 and 0.93 eV off (root mean square). Half of the valence offsets were within 0.38 eV, but 19 missed by over 1 eV, and the worst by 3.9 eV. Sorted afterwards, those with a face that is said to be made neutral by a partly filled plane, or with a warning of a field, did no better than predicting no change, and those with a gap of over 6 eV were about 1.2 eV off. The work and the dipole are unchecked. About a fifth of the library was added after this comparison: most of its magnets, ordered alloys and semimetals, every crystal of over 24 atoms, and those with Pr, Nd or a noble gas.", "properties": {"valence offset": {"bar": "missed, with a mean error in a change of 0.92 eV, against a bar of 0.35 and 1.76 for predicting no change", "least_change_taken_as_resolved": "0.95 eV"}, "conduction offset": {"bar": "missed, with a mean error in a change of 0.70 eV, against a bar of 0.35 and 1.42 for predicting no change", "least_change_taken_as_resolved": "0.95 eV"}}}, "known_limit": "Our DFT code often warns that a k-mesh, which is shifted off Γ, lacks the crystal's symmetry. For 107 bulk crystals with that warning, the HSE06 gaps were within 0.1 eV of VASP's. Its effect on the slabs is untested.", "warnings": ["Nothing tests how far the two crystals would react in time, or whether this interface could be grown. Other faces, endings or oxygen contents can give very different values."], "caution": "Some of these results are doubtful; see the notes after them.", "substrate": {"formula": "SiC2N4", "space_group": "Pn-3m", "lattice_lengths_A": [6.639, 6.639, 6.639], "face": "(100)", "cells_in_the_ending": 1, "outer_planes_before_relaxing": "N, C at 0.7 Å, N at 1.4 Å, Si at 2.4 Å (the cut goes through a plane of N₂, and leaves it partly filled, with N)", "on_the_relaxed_bare_face": "each element's outermost atom lies at a depth of 0.0 Å for N, 0.0 Å for C and 0.8 Å for Si", "hse06_gap_eV": 5.56, "r2scan_rvv10_gap_without_spin_orbit_coupling_eV": 4.79, "spin_orbit_coupling_included": false, "bare_ionisation_energy_eV": 7.43, "bare_electron_affinity_eV": 1.87}, "film": {"formula": "GeTe", "space_group": "Fm-3m", "lattice_lengths_A": [5.945, 5.945, 5.945], "face": "(100)", "cells_in_the_ending": 1, "outer_planes_before_relaxing": "GeTe, GeTe at 3.0 Å", "on_the_relaxed_bare_face": "each element's outermost atom lies at a depth of 0.0 Å for Te and 0.2 Å for Ge", "note": "The lattice lengths are the unstrained crystal's, and the bare levels the strained film's.", "hse06_gap_eV": 0.26, "r2scan_rvv10_gap_without_spin_orbit_coupling_eV": 0.12, "spin_orbit_coupling_included": true, "bare_ionisation_energy_eV": 4.32, "bare_electron_affinity_eV": 4.05}, "fit": "5 cells of GeTe(100) on 2 of SiC₂N₄(100), with [031] along [011], in 88.2 Å² and 164 atoms; the film is strained by −0.1% and −0.1% in the plane and +0.2% along its normal", "values": {"valence_offset_eV": 3.31, "conduction_offset_eV": -1.99, "work_of_separation_J_per_m2": 0.15, "shortest_distance_across_A": 3.37, "interface_dipole_eV": 0.19, "alignment": "straddling (type I), with the lower conduction edge in GeTe and the higher valence edge in GeTe"}, "standard_errors": {}, "definitions": {"valence_offset_eV": "The film's valence edge less the substrate's.", "conduction_offset_eV": "The film's conduction edge less the substrate's.", "work_of_separation_J_per_m2": "The energy to part the interface into two relaxed slabs, with the film still strained.", "shortest_distance_across_A": "The shortest distance between an atom of the substrate and one of the film.", "interface_dipole_eV": "How far joining raises the film's levels against the substrate's, from where a common vacuum level puts them."}, "search": ["the learned potential PET-MAD, with D3's dispersion, relaxed 32 placings, and has a work of separation of 0.85 J/m² for the first joined cell, against its own bare slabs", "SiC₂N₄ ends, before relaxing and in one cell of its face, in N, C at 0.7 Å, N at 1.4 Å, Si at 2.4 Å (the cut goes through a plane of N₂, and leaves it partly filled, with N)", "GeTe ends, before relaxing and in one cell of its face, in GeTe, GeTe at 3.0 Å"], "other_endings": [], "bonding": "shortest distance across 3.37 Å (Ge–C, the film's atom first); contacts within 1.17 times their covalent radii and 0.7 Å of both atoms' shortest: none", "structure": {"cell_A": [[6.639, 6.639, 0.0], [-6.639, 6.639, 0.0], [0.0, 0.0, 56.0]], "symbols": "N C N Si N N C C N N Si N N C C N N Si N N C C N N Si N N C C N N Si N N C C N N Si N C N N C N Si N N C C N N Si N N C C N N Si N N C C N N Si N N C C N N Si N N C C N N Si N C N Ge Te Ge Te Ge Te Ge Te Ge Te Ge Te Ge Te Ge Te Ge Te Ge Te Ge Te Ge Te Ge Te Ge Te Ge Te Ge Te Ge Te Ge Te Ge Te Ge Te Ge Te Ge Te Ge Te Ge Te Ge Te Ge Te Ge Te Ge Te Ge Te Ge Te Ge Te Ge Te Ge Te Ge Te Ge Te Ge Te Ge Te Ge Te Ge Te Ge Te", "substrate_atoms": 84, "positions_from_the_learned_potential_A": [[-0.39, 6.99, 7.07], [-0.68, 7.79, 7.88], [-0.92, 8.73, 8.75], [-2.16, 9.02, 9.7], [-3.49, 8.05, 9.93], [-2.28, 10.46, 10.56], [-4.54, 7.9, 10.53], [-1.53, 11.42, 10.71], [1.06, 1.09, 11.08], [5.75, 5.76, 10.89], [-6.58, 6.68, 11.96], [-0.97, 7.61, 12.89], [0.97, 5.67, 12.89], [-1.66, 8.3, 13.59], [1.66, 4.98, 13.59], [-2.35, 8.99, 14.28], [2.35, 4.29, 14.28], [3.32, 3.32, 15.25], [-4.29, 8.99, 16.21], [4.29, 4.29, 16.21], [-4.98, 8.3, 16.91], [4.98, 4.98, 16.91], [-5.67, 7.61, 17.6], [-0.97, 12.31, 17.6], [0.0, 0.0, 18.57], [-0.97, 7.61, 19.53], [0.97, 5.67, 19.53], [-1.66, 8.3, 20.23], [1.66, 4.98, 20.23], [-2.35, 8.99, 20.92], [2.35, 4.29, 20.92], [3.72, 3.72, 21.76], [-3.57, 9.71, 23.2], [-1.75, 11.53, 22.17], [-4.4, 8.87, 22.92], [-1.08, 12.19, 22.94], [-5.24, 8.02, 22.66], [-0.41, 12.86, 23.7], [-5.88, 7.38, 24.12], [-0.09, 4.53, 24.95], [0.0, 3.31, 24.91], [0.1, 2.1, 24.96], [6.25, 6.99, 7.07], [-0.68, 1.15, 7.88], [-0.92, 2.09, 8.75], [-2.16, 2.38, 9.7], [3.15, 8.05, 9.93], [-2.28, 3.82, 10.56], [2.1, 7.9, 10.53], [-1.53, 4.78, 10.71], [1.06, 7.73, 11.08], [-0.89, 5.76, 10.89], [0.05, 6.68, 11.96], [5.67, 7.61, 12.89], [-5.67, 5.67, 12.89], [-1.66, 1.66, 13.59], [-4.98, 4.98, 13.59], [-2.35, 2.35, 14.28], [-4.29, 4.29, 14.28], [-3.32, 3.32, 15.25], [2.35, 8.99, 16.21], [-2.35, 4.29, 16.21], [1.66, 8.3, 16.91], [-1.66, 4.98, 16.91], [0.97, 7.61, 17.6], [-0.97, 5.67, 17.6], [0.0, 6.64, 18.57], [5.67, 7.61, 19.53], [-5.67, 5.67, 19.53], [-1.66, 1.66, 20.23], [-4.98, 4.98, 20.23], [-2.35, 2.35, 20.92], [-4.29, 4.29, 20.92], [2.91, 9.55, 21.76], [1.75, 8.38, 22.16], [-3.08, 3.56, 23.2], [1.08, 7.72, 22.93], [-2.24, 4.4, 22.92], [0.41, 7.05, 23.69], [-1.4, 5.24, 22.66], [-0.75, 5.88, 24.12], [-4.53, 6.73, 24.96], [-3.32, 6.63, 24.92], [-2.1, 6.54, 24.96], [0.49, 12.28, 48.75], [-0.92, 1.38, 48.93], [-0.86, 1.58, 46.09], [0.42, 12.03, 45.97], [0.44, 12.12, 42.95], [-0.88, 1.49, 42.95], [-0.88, 1.49, 39.97], [0.44, 12.12, 39.97], [0.44, 12.12, 36.99], [-0.88, 1.49, 36.99], [-0.88, 1.49, 34.02], [0.44, 12.12, 34.02], [0.36, 12.15, 30.86], [-0.83, 1.47, 30.99], [-1.03, 1.56, 28.22], [0.5, 12.07, 28.01], [-2.17, 4.31, 48.75], [-3.58, 6.7, 48.93], [-3.52, 6.89, 46.09], [-2.24, 4.06, 45.97], [-2.21, 4.15, 42.95], [-3.54, 6.81, 42.95], [-3.54, 6.81, 39.97], [-2.21, 4.15, 39.97], [-2.21, 4.15, 36.99], [-3.54, 6.81, 36.99], [-3.54, 6.81, 34.02], [-2.21, 4.15, 34.02], [-2.3, 4.18, 30.86], [-3.49, 6.78, 30.99], [-3.69, 6.87, 28.22], [-2.16, 4.11, 28.01], [-0.84, 8.29, 48.75], [-2.25, 10.68, 48.93], [-2.19, 10.87, 46.09], [-0.91, 8.04, 45.97], [-0.88, 8.13, 42.95], [-2.21, 10.79, 42.95], [-2.21, 10.79, 39.97], [-0.88, 8.13, 39.97], [-0.88, 8.13, 36.99], [-2.21, 10.79, 36.99], [-2.21, 10.79, 34.02], [-0.88, 8.13, 34.02], [-0.97, 8.16, 30.86], [-2.16, 10.76, 30.99], [-2.36, 10.85, 28.22], [-0.83, 8.09, 28.01], [3.14, 6.96, 48.75], [1.74, 9.35, 48.93], [1.79, 9.55, 46.09], [3.07, 6.72, 45.97], [3.1, 6.81, 42.95], [1.77, 9.46, 42.95], [1.77, 9.46, 39.97], [3.1, 6.81, 39.97], [3.1, 6.81, 36.99], [1.77, 9.46, 36.99], [1.77, 9.46, 34.02], [3.1, 6.81, 34.02], [3.02, 6.83, 30.86], [1.82, 9.44, 30.99], [1.62, 9.53, 28.22], [3.15, 6.76, 28.01], [1.81, 2.98, 48.75], [0.41, 5.37, 48.93], [0.47, 5.56, 46.09], [1.75, 2.73, 45.97], [1.77, 2.82, 42.95], [0.44, 5.48, 42.95], [0.44, 5.48, 39.97], [1.77, 2.82, 39.97], [1.77, 2.82, 36.99], [0.44, 5.48, 36.99], [0.44, 5.48, 34.02], [1.77, 2.82, 34.02], [1.69, 2.85, 30.86], [0.5, 5.45, 30.99], [0.29, 5.54, 28.22], [1.82, 2.78, 28.01]], "relaxed_positions_A": [[-0.39, 6.99, 7.07], [-0.68, 7.79, 7.88], [-0.92, 8.73, 8.75], [-2.16, 9.02, 9.7], [-3.49, 8.05, 9.93], [-2.28, 10.46, 10.56], [-4.54, 7.9, 10.53], [-1.53, 11.42, 10.71], [1.06, 1.09, 11.08], [5.75, 5.76, 10.89], [-6.58, 6.68, 11.96], [-0.97, 7.61, 12.89], [0.97, 5.67, 12.89], [-1.66, 8.3, 13.59], [1.66, 4.98, 13.59], [-2.35, 8.99, 14.28], [2.35, 4.29, 14.28], [3.32, 3.32, 15.25], [-4.29, 8.99, 16.21], [4.29, 4.29, 16.21], [-4.98, 8.3, 16.91], [4.98, 4.98, 16.91], [-5.67, 7.61, 17.6], [-0.97, 12.31, 17.6], [0.0, 0.0, 18.57], [-0.97, 7.61, 19.53], [0.97, 5.67, 19.53], [-1.66, 8.3, 20.23], [1.66, 4.98, 20.23], [-2.35, 8.99, 20.92], [2.35, 4.29, 20.92], [3.72, 3.72, 21.76], [-3.57, 9.71, 23.2], [-1.75, 11.53, 22.18], [-4.42, 8.87, 22.92], [-1.09, 12.19, 22.95], [-5.26, 8.04, 22.66], [-0.42, 12.85, 23.71], [-5.9, 7.39, 24.12], [-0.08, 4.53, 24.95], [-0.01, 3.32, 24.9], [0.05, 2.1, 24.94], [6.25, 6.99, 7.07], [-0.68, 1.15, 7.88], [-0.92, 2.09, 8.75], [-2.16, 2.38, 9.7], [3.15, 8.05, 9.93], [-2.28, 3.82, 10.56], [2.1, 7.9, 10.53], [-1.53, 4.78, 10.71], [1.06, 7.73, 11.08], [-0.89, 5.76, 10.89], [0.05, 6.68, 11.96], [5.67, 7.61, 12.89], [-5.67, 5.67, 12.89], [-1.66, 1.66, 13.59], [-4.98, 4.98, 13.59], [-2.35, 2.35, 14.28], [-4.29, 4.29, 14.28], [-3.32, 3.32, 15.25], [2.35, 8.99, 16.21], [-2.35, 4.29, 16.21], [1.66, 8.3, 16.91], [-1.66, 4.98, 16.91], [0.97, 7.61, 17.6], [-0.97, 5.67, 17.6], [0.0, 6.64, 18.57], [5.67, 7.61, 19.53], [-5.67, 5.67, 19.53], [-1.66, 1.66, 20.23], [-4.98, 4.98, 20.23], [-2.35, 2.35, 20.92], [-4.29, 4.29, 20.92], [2.92, 9.56, 21.76], [1.75, 8.39, 22.17], [-3.07, 3.57, 23.2], [1.09, 7.72, 22.94], [-2.22, 4.4, 22.91], [0.43, 7.05, 23.7], [-1.37, 5.22, 22.65], [-0.74, 5.88, 24.1], [-4.53, 6.75, 24.95], [-3.32, 6.64, 24.88], [-2.11, 6.53, 24.92], [0.52, 12.26, 48.75], [-0.88, 1.37, 48.93], [-0.83, 1.57, 46.09], [0.45, 12.02, 45.97], [0.48, 12.11, 42.95], [-0.85, 1.48, 42.95], [-0.85, 1.48, 39.97], [0.48, 12.11, 39.97], [0.48, 12.11, 36.99], [-0.85, 1.48, 36.99], [-0.85, 1.48, 34.02], [0.48, 12.11, 34.02], [0.35, 12.15, 30.85], [-0.83, 1.47, 30.98], [-1.04, 1.55, 28.2], [0.49, 12.09, 28.01], [-2.13, 4.3, 48.75], [-3.54, 6.68, 48.93], [-3.48, 6.88, 46.09], [-2.2, 4.05, 45.97], [-2.18, 4.14, 42.95], [-3.5, 6.79, 42.95], [-3.5, 6.79, 39.97], [-2.18, 4.14, 39.97], [-2.18, 4.14, 36.99], [-3.5, 6.79, 36.99], [-3.5, 6.79, 34.02], [-2.18, 4.14, 34.02], [-2.3, 4.18, 30.85], [-3.48, 6.78, 30.99], [-3.7, 6.86, 28.22], [-2.17, 4.12, 28.01], [-0.81, 8.28, 48.75], [-2.21, 10.67, 48.93], [-2.15, 10.86, 46.09], [-0.87, 8.03, 45.97], [-0.85, 8.12, 42.95], [-2.18, 10.78, 42.95], [-2.18, 10.78, 39.97], [-0.85, 8.12, 39.97], [-0.85, 8.12, 36.99], [-2.18, 10.78, 36.99], [-2.18, 10.78, 34.02], [-0.85, 8.12, 34.02], [-0.97, 8.16, 30.85], [-2.16, 10.76, 30.98], [-2.36, 10.85, 28.2], [-0.83, 8.1, 28.0], [3.18, 6.95, 48.75], [1.77, 9.34, 48.93], [1.83, 9.53, 46.09], [3.11, 6.7, 45.97], [3.13, 6.79, 42.95], [1.81, 9.45, 42.95], [1.81, 9.45, 39.97], [3.13, 6.79, 39.97], [3.13, 6.79, 36.99], [1.81, 9.45, 36.99], [1.81, 9.45, 34.02], [3.13, 6.79, 34.02], [3.01, 6.84, 30.84], [1.83, 9.43, 30.98], [1.61, 9.51, 28.2], [3.16, 6.78, 27.98], [1.85, 2.97, 48.75], [0.44, 5.36, 48.93], [0.5, 5.55, 46.09], [1.78, 2.72, 45.97], [1.81, 2.81, 42.95], [0.48, 5.47, 42.95], [0.48, 5.47, 39.97], [1.81, 2.81, 39.97], [1.81, 2.81, 36.99], [0.48, 5.47, 36.99], [0.48, 5.47, 34.02], [1.81, 2.81, 34.02], [1.69, 2.85, 30.86], [0.5, 5.45, 30.98], [0.29, 5.52, 28.2], [1.84, 2.8, 28.02]], "largest_force_eV_per_A": 0.034}, "notes_on_the_results": {"warnings": ["SiC₂N₄'s bare levels, and so the dipole, are those of its partly filled plane, and may be far from a real surface's. So may the line-up, where the crystals hardly bond.", "Spin–orbit coupling may close or invert GeTe's gap, so its edges may be out by a few tenths of an eV.", "The joined cell has rearranged, moving an atom of N in SiC₂N₄ by 3.6 Å, and another search could end elsewhere.", "Alone, the slab of SiC₂N₄ has rearranged, moving an atom of N by 3.6 Å, much as in the joined cell. Its bare levels are that slab's, and the work is measured against it.", "In the joined cell, through much of the slab of SiC₂N₄, some distances between neighbours have changed by about 1.0 Å beyond any strain, so it may no longer have the structure that is named.", "The comparison with measurements had each search's own bare slabs and joined cell, so it doesn't test a work that is found this way.", "The comparison with measurements had no search of the whole zone, and took every spin–orbit shift from r²SCAN, so it doesn't test how the edges of GeTe are found here."]}, "run_times": ["structure search with the learned potential PET-MAD and D3 (164 atoms): 689 s on 16 vCPUs (AMD EPYC).", "r²SCAN+rVV10 potentials and edges of a bulk crystal in our DFT code, 2 runs (2 to 14 atoms): 3 to 5 s each on 16 vCPUs (AMD EPYC).", "HSE06 band edges of a bulk crystal in our DFT code, 2 runs (2 to 14 atoms): 5 to 7 s each on 16 vCPUs (AMD EPYC).", "r²SCAN+rVV10 relaxation of a slab in our DFT code, 4 runs (80 to 164 atoms): 74 to 556 s each on 16 vCPUs (AMD EPYC, Intel Xeon).", "r²SCAN+rVV10 single point of a slab in our DFT code, 3 runs (80 to 164 atoms): 14 to 676 s each on 16 vCPUs (AMD EPYC, Intel Xeon).", "r²SCAN+rVV10 single point of the table's slab in our DFT code (84 atoms): 33 s on 16 vCPUs (Intel Xeon).", "r²SCAN+rVV10 single point of a slab in our DFT code, 2 runs (164 atoms): 96 to 284 s each on 16 vCPUs (AMD EPYC, Intel Xeon).", "r²SCAN+rVV10 single point of a slab in our DFT code, 2 runs (80 to 84 atoms): 60 to 203 s each on 8 vCPUs (Intel Xeon).", "potentials and band edges of a bulk crystal in our DFT code, in r²SCAN+rVV10, 2 runs (2 to 14 atoms): 5 to 15 s each on 16 vCPUs (AMD EPYC, Intel Xeon).", "search of a film's placings with the learned potential PET-MAD and D3 (164 atoms): 114 s on 16 vCPUs (Intel Xeon).", "r²SCAN+rVV10 relaxation of a slab in our DFT code (164 atoms): 389 s on 16 vCPUs (Intel Xeon).", "HSE06 band edges of SiC₂N₄, at listed points and over the zone, in our DFT code (14 atoms): 13 s on 16 vCPUs (AMD EPYC).", "HSE06 band edges of GeTe, at listed points and over the zone, in our DFT code (2 atoms): 10 s on 16 vCPUs (AMD EPYC).", "HSE06 band edges of GeTe over the zone, without and with spin–orbit coupling, each started from r²SCAN, in our DFT code (2 atoms): 27 s on 16 vCPUs (Intel Xeon)."]}